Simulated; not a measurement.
{"formula": "FrTcF6", "space_group": "R-3m", "property": "a calculation that gave no result", "of": {"calculation": "magnetocrystalline anisotropy", "settings": {"functional": "r2SCAN", "self-consistent": false}}, "method": {"name": "magnetocrystalline anisotropy, for the crystal as relaxed in r²SCAN", "program": "dft"}, "notes": ["The remaining notes are on the crystal's structure and ground state.", "Nearly all the compounds of Fr from which the hull is built are copies of like elements' compounds, so a missing competing phase is likelier than usual.", "r²SCAN can choose the wrong magnetic order, or give one to a crystal that really has none."], "caution": "The crystal's structure or ground state is in some doubt; see the notes after the results.", "structure": {"cell": {"a": 8.14, "c": 8.17}, "sites": [["Fr", "3a", 0, 0, 0], ["Tc", "3b", 0, 0, 0.5], ["F", "18h", 0.1083, 0.8917, 0.6337]], "relaxed_in": "r²SCAN", "starting_structure": "a guess, made by putting other elements into another crystal's structure, with its cell estimated from like compounds, by learned potentials and a fit to DFT's volumes"}, "ground_state": {"method": "r²SCAN", "program": "dft", "energy_above_hull_meV_per_atom": 0, "magnetic_order": "ferromagnetic", "kind_of_order_is_decided_in_this_method": false}, "notes_on_the_results": {"notes": ["The anisotropy is not settled, since second variation couldn't be solved, and self-consistent runs alone aren't made for an order of so low a symmetry. The finest k-mesh has 125 points, with a smearing of 0.05 eV.", "The remaining notes are on the crystal's structure and ground state.", "The magnetic order is undecided, since the lowest states are too close to rank with confidence.", "A distortion to a lower symmetry strains the crystal by up to 0.4% and shifts atoms by up to 0.03 Å, which is averaged out in the structure that is given.", "Without a U, the gap in r²SCAN of a compound with moments on an open d shell can be several times too narrow."]}, "run_times": {"this_calculation": ["r²SCAN single point with force-theorem magnetic anisotropy, stopped by an error (8 atoms, 5×5×5 k-mesh, spin-polarised): 31 s on 16 vCPUs (Intel Xeon).", "r²SCAN single point (8 atoms, 5×5×5 k-mesh, spin-polarised): 34 s on 4 vCPUs (Intel Xeon).", "pymatgen, Ewald sums of magnetic dipoles: 1 s on 4 vCPUs (Intel Xeon).", "Together these used 11 vCPU-minutes."]}}